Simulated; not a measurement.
{"material": "P-3m1 BaMg₂Bi₂(0001) on P6₃/mmc WSe₂(0001)", "family": "junctions of semiconductors and insulators", "design": {"substrate": "WSe2", "film": "BaMg2Bi2", "fit": 1}, "method": "One abrupt interface between two stoichiometric slabs in vacuum, at 0 K, with the film strained to the substrate. Indices are on the axes of each space group's standard setting. Each crystal was relaxed beforehand in r²SCAN+rVV10 in VASP. The learned potential PET-MAD ranked its faces and endings, and with D3 chose the arrangement, and but for magnetic metals and some other magnets set the film's thinning and inner displacements and each slab's far face, which DFT holds as they are. r²SCAN+rVV10 in our DFT code (PAW, 480 eV, dipole correction) relaxed up to 6 Å on each side of the interface, and the same atoms of each slab alone, for up to three pairs of endings. The values are those of the pair with the highest work of separation less the cost of its two cuts, which is the potential's. Band edges are those of the unstrained bulk crystals in HSE06, plus any spin–orbit shift, lined up by the atoms' potentials in each slab's middle, and followed to the interface along any field there. The spin–orbit shifts of BaMg₂Bi₂ are HSE06's own, on that build. They're how far the whole zone's edges move, against the mean potential, when the coupling is turned on. The spin–orbit shifts of WSe₂ are from r²SCAN in VASP.", "check_against_measurements": {"summary": "The valence offsets were compared with published measurements on 103 pairs, whatever face was measured, and the conduction offsets on 40, many of them derived from measured gaps. They were 0.91 and 0.93 eV off (root mean square). Half of the valence offsets were within 0.38 eV, but 19 missed by over 1 eV, and the worst by 3.9 eV. Sorted afterwards, those with a face that is said to be made neutral by a partly filled plane, or with a warning of a field, did no better than predicting no change, and those with a gap of over 6 eV were about 1.2 eV off. The work and the dipole are unchecked. About a fifth of the library was added after this comparison: most of its magnets, ordered alloys and semimetals, every crystal of over 24 atoms, and those with Pr, Nd or a noble gas.", "properties": {"valence offset": {"bar": "missed, with a mean error in a change of 0.92 eV, against a bar of 0.35 and 1.76 for predicting no change", "least_change_taken_as_resolved": "0.95 eV"}, "conduction offset": {"bar": "missed, with a mean error in a change of 0.70 eV, against a bar of 0.35 and 1.42 for predicting no change", "least_change_taken_as_resolved": "0.95 eV"}}}, "warnings": ["Nothing tests how far the two crystals would react in time, or whether this interface could be grown. Other faces, endings or oxygen contents can give very different values."], "caution": "Some of these results are doubtful; see the notes after them.", "substrate": {"formula": "WSe2", "space_group": "P6_3/mmc", "lattice_lengths_A": [3.299, 3.299, 13.083], "face": "(0001)", "cells_in_the_ending": 1, "outer_planes_before_relaxing": "Se, W at 1.7 Å", "on_the_relaxed_bare_face": "each element's outermost atom lies at a depth of 0.0 Å for Se and 1.7 Å for W", "hse06_gap_eV": 1.4, "r2scan_rvv10_gap_without_spin_orbit_coupling_eV": 1.12, "spin_orbit_coupling_included": true, "bare_ionisation_energy_eV": 5.12, "bare_electron_affinity_eV": 3.72}, "film": {"formula": "BaMg2Bi2", "space_group": "P-3m1", "lattice_lengths_A": [4.86, 4.86, 8.248], "face": "(0001)", "cells_in_the_ending": 1, "outer_planes_before_relaxing": "Mg, Bi at 0.9 Å", "on_the_relaxed_bare_face": "each element's outermost atom lies at a depth of 0.0 Å for Mg, 0.5 Å for Bi and 2.8 Å for Ba", "note": "The lattice lengths are the unstrained crystal's, and the bare levels the strained film's.", "hse06_gap_eV": 0.49, "r2scan_rvv10_gap_without_spin_orbit_coupling_eV": 1.05, "spin_orbit_coupling_included": true, "bare_ionisation_energy_eV": 3.63, "bare_electron_affinity_eV": 3.14}, "fit": "4 cells of BaMg₂Bi₂(0001) on 9 of WSe₂(0001), with [1-210] along [11-20], in 84.8 Å² and 168 atoms; the film is strained by +1.8% and +1.8% in the plane and −1.2% along its normal", "values": {"valence_offset_eV": null, "conduction_offset_eV": null, "work_of_separation_J_per_m2": 0.36, "shortest_distance_across_A": 3.0, "interface_dipole_eV": null, "alignment": null}, "standard_errors": {}, "definitions": {"valence_offset_eV": "The film's valence edge less the substrate's.", "conduction_offset_eV": "The film's conduction edge less the substrate's.", "work_of_separation_J_per_m2": "The energy to part the interface into two relaxed slabs, with the film still strained.", "shortest_distance_across_A": "The shortest distance between an atom of the substrate and one of the film.", "interface_dipole_eV": "How far joining raises the film's levels against the substrate's, from where a common vacuum level puts them."}, "search": ["the learned potential PET-MAD, with D3's dispersion, relaxed 32 placings, and has a work of separation of 0.48 J/m² for this one", "WSe₂ ends, before relaxing and in one cell of its face, in Se, W at 1.7 Å", "BaMg₂Bi₂ ends, before relaxing and in one cell of its face, in Mg, Bi at 0.9 Å"], "other_endings": [], "bonding": "shortest distance across 3.00 Å (Mg–Se, the film's atom first); contacts within 1.17 times their covalent radii and 0.7 Å of both atoms' shortest: Mg–Se 3.5 per nm² at 3.00–3.02 Å", "structure": {"cell_A": [[9.898, 0.0, 0.0], [-4.949, 8.572, 0.0], [0.0, 0.0, 61.44]], "symbols": "Se W Se Se W Se Se W Se Se W Se Se W Se Se W Se Se W Se Se W Se Se W Se Se W Se Se W Se Se W Se Se W Se Se W Se Se W Se Se W Se Se W Se Se W Se Se W Se Se W Se Se W Se Se W Se Se W Se Se W Se Se W Se Se W Se Se W Se Se W Se Se W Se Se W Se Se W Se Se W Se Se W Se Se W Se Se W Se Se W Se Mg Bi Ba Bi Mg Mg Bi Ba Bi Mg Mg Bi Ba Bi Mg Mg Bi Ba Bi Mg Mg Bi Ba Bi Mg Mg Bi Ba Bi Mg Mg Bi Ba Bi Mg Mg Bi Ba Bi Mg Mg Bi Ba Bi Mg Mg Bi Ba Bi Mg Mg Bi Ba Bi Mg Mg Bi Ba Bi Mg", "substrate_atoms": 108, "positions_from_the_learned_potential_A": [[1.66, 0.95, 6.76], [0.0, 1.9, 8.42], [1.65, 0.95, 10.08], [-0.0, 1.9, 13.4], [1.65, 0.95, 15.07], [-0.0, 1.9, 16.73], [1.65, 0.95, 19.94], [-0.0, 1.9, 21.61], [1.65, 0.95, 23.27], [0.02, 1.93, 26.59], [1.65, 0.96, 28.27], [-0.03, 1.9, 29.9], [0.01, 3.8, 6.76], [-1.65, 4.76, 8.42], [0.0, 3.8, 10.08], [-1.65, 4.76, 13.4], [-0.0, 3.81, 15.07], [-1.65, 4.76, 16.73], [-0.0, 3.81, 19.94], [-1.65, 4.76, 21.61], [-0.0, 3.81, 23.27], [-1.64, 4.78, 26.59], [-0.01, 3.83, 28.27], [-1.67, 4.79, 29.92], [-1.64, 6.66, 6.76], [-3.3, 7.61, 8.42], [-1.65, 6.66, 10.08], [-3.3, 7.62, 13.4], [-1.65, 6.67, 15.07], [-3.3, 7.62, 16.73], [-1.65, 6.67, 19.94], [-3.3, 7.62, 21.61], [-1.65, 6.67, 23.27], [-3.3, 7.64, 26.59], [-1.65, 6.69, 28.24], [-3.3, 7.62, 29.92], [4.96, 0.95, 6.76], [3.3, 1.9, 8.42], [4.95, 0.95, 10.08], [3.3, 1.9, 13.4], [4.95, 0.95, 15.07], [3.3, 1.9, 16.73], [4.95, 0.95, 19.94], [3.3, 1.9, 21.61], [4.95, 0.95, 23.27], [3.29, 1.93, 26.59], [4.96, 0.96, 28.21], [3.34, 1.9, 29.9], [3.31, 3.8, 6.76], [1.65, 4.76, 8.42], [3.3, 3.8, 10.08], [1.65, 4.76, 13.4], [3.3, 3.81, 15.07], [1.65, 4.76, 16.73], [3.3, 3.81, 19.94], [1.65, 4.76, 21.61], [3.3, 3.81, 23.27], [1.65, 4.76, 26.59], [3.31, 3.83, 28.27], [1.65, 4.82, 29.9], [1.66, 6.66, 6.76], [0.0, 7.61, 8.42], [1.65, 6.66, 10.08], [-0.0, 7.62, 13.4], [1.65, 6.67, 15.07], [-0.0, 7.62, 16.73], [1.65, 6.67, 19.94], [-0.0, 7.62, 21.61], [1.65, 6.67, 23.27], [-0.01, 7.63, 26.55], [1.65, 6.7, 28.21], [0.02, 7.65, 29.87], [8.25, 0.95, 6.76], [6.6, 1.9, 8.42], [8.25, 0.95, 10.08], [6.6, 1.9, 13.4], [8.25, 0.95, 15.07], [6.6, 1.9, 16.73], [8.25, 0.95, 19.94], [6.6, 1.9, 21.61], [8.25, 0.95, 23.27], [6.6, 1.94, 26.55], [8.24, 0.97, 28.21], [6.6, 1.91, 29.86], [6.61, 3.8, 6.76], [4.95, 4.76, 8.42], [6.6, 3.8, 10.08], [4.95, 4.76, 13.4], [6.6, 3.81, 15.07], [4.95, 4.76, 16.73], [6.6, 3.81, 19.94], [4.95, 4.76, 21.61], [6.6, 3.81, 23.27], [4.95, 4.78, 26.59], [6.6, 3.83, 28.24], [4.97, 4.79, 29.92], [4.96, 6.66, 6.76], [3.3, 7.61, 8.42], [4.95, 6.66, 10.08], [3.3, 7.62, 13.4], [4.95, 6.67, 15.07], [3.3, 7.62, 16.73], [4.95, 6.67, 19.94], [3.3, 7.62, 21.61], [4.95, 6.67, 23.27], [3.31, 7.63, 26.55], [4.95, 6.69, 28.24], [3.29, 7.65, 29.87], [1.65, 2.85, 54.68], [1.65, 5.7, 54.18], [-0.82, 4.28, 51.91], [1.66, 2.85, 49.74], [1.66, 5.7, 48.84], [1.66, 2.85, 46.81], [1.66, 5.7, 45.9], [-0.82, 4.28, 43.74], [1.66, 2.85, 41.59], [1.66, 5.7, 40.68], [1.66, 2.85, 38.66], [1.66, 5.7, 37.75], [-0.83, 4.29, 35.55], [1.65, 2.85, 33.54], [1.65, 5.65, 32.67], [4.13, 7.13, 54.68], [9.08, 1.42, 54.18], [1.65, 8.57, 51.91], [4.13, 7.13, 49.74], [-0.82, 1.42, 48.84], [4.13, 7.13, 46.81], [9.08, 1.42, 45.9], [1.66, 8.56, 43.74], [4.13, 7.13, 41.59], [-0.82, 1.42, 40.68], [4.13, 7.13, 38.66], [9.08, 1.42, 37.75], [1.65, 8.56, 35.51], [4.14, 7.13, 33.44], [-0.76, 1.46, 32.67], [6.6, 2.85, 54.68], [6.6, 5.7, 54.18], [4.13, 4.28, 51.91], [6.6, 2.85, 49.74], [-3.29, 5.7, 48.84], [6.6, 2.85, 46.81], [6.6, 5.7, 45.9], [4.13, 4.28, 43.74], [6.6, 2.85, 41.59], [-3.29, 5.7, 40.68], [6.6, 2.85, 38.66], [6.6, 5.7, 37.75], [4.15, 4.29, 35.54], [6.6, 2.86, 33.43], [6.6, 5.71, 32.62], [-0.82, 7.13, 54.68], [4.13, 1.42, 54.18], [-3.3, 8.57, 51.91], [-0.82, 7.13, 49.74], [4.13, 1.42, 48.84], [-0.82, 7.13, 46.81], [4.13, 1.42, 45.9], [-3.29, 8.56, 43.74], [-0.82, 7.13, 41.59], [4.13, 1.42, 40.68], [-0.82, 7.13, 38.66], [4.13, 1.42, 37.75], [-3.29, 8.55, 35.55], [-0.83, 7.13, 33.44], [4.07, 1.46, 32.67]], "relaxed_positions_A": [[1.66, 0.95, 6.76], [0.0, 1.9, 8.42], [1.65, 0.95, 10.08], [0.0, 1.9, 13.4], [1.65, 0.95, 15.07], [0.0, 1.9, 16.73], [1.65, 0.95, 19.94], [0.0, 1.9, 21.61], [1.65, 0.95, 23.27], [0.02, 1.92, 26.54], [1.65, 0.96, 28.22], [-0.02, 1.9, 29.87], [0.01, 3.8, 6.76], [-1.65, 4.76, 8.42], [0.0, 3.8, 10.08], [-1.65, 4.76, 13.4], [0.0, 3.81, 15.07], [-1.65, 4.76, 16.73], [0.0, 3.81, 19.94], [-1.65, 4.76, 21.61], [0.0, 3.81, 23.27], [-1.64, 4.77, 26.54], [-0.0, 3.82, 28.22], [-1.66, 4.78, 29.88], [-1.64, 6.66, 6.76], [-3.3, 7.61, 8.42], [-1.65, 6.66, 10.08], [-3.3, 7.62, 13.4], [-1.65, 6.67, 15.07], [-3.3, 7.62, 16.73], [-1.65, 6.67, 19.94], [-3.3, 7.62, 21.61], [-1.65, 6.67, 23.27], [-3.29, 7.64, 26.54], [-1.64, 6.68, 28.19], [-3.29, 7.62, 29.88], [4.96, 0.95, 6.76], [3.3, 1.9, 8.42], [4.95, 0.95, 10.08], [3.3, 1.9, 13.4], [4.95, 0.95, 15.07], [3.3, 1.9, 16.73], [4.95, 0.95, 19.94], [3.3, 1.9, 21.61], [4.95, 0.95, 23.27], [3.29, 1.92, 26.54], [4.96, 0.96, 28.16], [3.33, 1.9, 29.87], [3.31, 3.8, 6.76], [1.65, 4.76, 8.42], [3.3, 3.8, 10.08], [1.65, 4.76, 13.4], [3.3, 3.81, 15.07], [1.65, 4.76, 16.73], [3.3, 3.81, 19.94], [1.65, 4.76, 21.61], [3.3, 3.81, 23.27], [1.65, 4.76, 26.54], [3.31, 3.82, 28.22], [1.65, 4.8, 29.87], [1.66, 6.66, 6.76], [0.0, 7.61, 8.42], [1.65, 6.66, 10.08], [0.0, 7.62, 13.4], [1.65, 6.67, 15.07], [0.0, 7.62, 16.73], [1.65, 6.67, 19.94], [0.0, 7.62, 21.61], [1.65, 6.67, 23.27], [-0.01, 7.62, 26.5], [1.65, 6.69, 28.16], [0.02, 7.64, 29.83], [8.25, 0.95, 6.76], [6.6, 1.9, 8.42], [8.25, 0.95, 10.08], [6.6, 1.9, 13.4], [8.25, 0.95, 15.07], [6.6, 1.9, 16.73], [8.25, 0.95, 19.94], [6.6, 1.9, 21.61], [8.25, 0.95, 23.27], [6.6, 1.93, 26.5], [8.24, 0.96, 28.16], [6.6, 1.9, 29.83], [6.61, 3.8, 6.76], [4.95, 4.76, 8.42], [6.6, 3.8, 10.08], [4.95, 4.76, 13.4], [6.6, 3.81, 15.07], [4.95, 4.76, 16.73], [6.6, 3.81, 19.94], [4.95, 4.76, 21.61], [6.6, 3.81, 23.27], [4.95, 4.77, 26.54], [6.6, 3.82, 28.19], [4.97, 4.78, 29.88], [4.96, 6.66, 6.76], [3.3, 7.61, 8.42], [4.95, 6.66, 10.08], [3.3, 7.62, 13.4], [4.95, 6.67, 15.07], [3.3, 7.62, 16.73], [4.95, 6.67, 19.94], [3.3, 7.62, 21.61], [4.95, 6.67, 23.27], [3.31, 7.62, 26.5], [4.95, 6.68, 28.19], [3.29, 7.64, 29.83], [1.65, 2.85, 54.76], [1.65, 5.71, 54.25], [-0.83, 4.29, 51.99], [1.65, 2.85, 49.82], [1.65, 5.71, 48.91], [1.65, 2.85, 46.88], [1.65, 5.71, 45.97], [-0.82, 4.28, 43.82], [1.65, 2.85, 41.67], [1.65, 5.71, 40.76], [1.65, 2.85, 38.73], [1.65, 5.71, 37.82], [-0.83, 4.29, 35.67], [1.65, 2.85, 33.5], [1.66, 5.66, 32.75], [4.12, 7.14, 54.76], [9.07, 1.42, 54.25], [1.65, 8.57, 51.99], [4.13, 7.14, 49.82], [-0.82, 1.42, 48.91], [4.13, 7.14, 46.88], [9.07, 1.42, 45.97], [1.65, 8.57, 43.82], [4.13, 7.14, 41.67], [-0.82, 1.42, 40.76], [4.13, 7.14, 38.73], [9.07, 1.42, 37.82], [1.65, 8.57, 35.65], [4.14, 7.13, 33.41], [-0.78, 1.44, 32.75], [6.6, 2.85, 54.76], [6.6, 5.71, 54.25], [4.12, 4.29, 51.99], [6.6, 2.85, 49.82], [-3.3, 5.71, 48.91], [6.6, 2.85, 46.88], [6.6, 5.71, 45.97], [4.13, 4.28, 43.82], [6.6, 2.85, 41.67], [-3.3, 5.71, 40.76], [6.6, 2.85, 38.73], [6.6, 5.71, 37.82], [4.13, 4.29, 35.67], [6.6, 2.85, 33.42], [6.61, 5.71, 32.74], [-0.83, 7.14, 54.76], [4.12, 1.42, 54.25], [-3.3, 8.57, 51.99], [-0.82, 7.14, 49.82], [4.13, 1.42, 48.91], [-0.82, 7.14, 46.88], [4.13, 1.42, 45.97], [-3.3, 8.57, 43.82], [-0.82, 7.14, 41.67], [4.13, 1.42, 40.76], [-0.82, 7.14, 38.73], [4.13, 1.42, 37.82], [-3.3, 8.56, 35.67], [-0.82, 7.13, 33.42], [4.09, 1.44, 32.75]], "largest_force_eV_per_A": 0.019}, "notes_on_the_results": {"warnings": ["The comparison with measurements had no search of the whole zone, and took every spin–orbit shift from r²SCAN, so it doesn't test how the edges of BaMg₂Bi₂ are found here."], "why_null": "Values of valence_offset_eV, conduction_offset_eV, interface_dipole_eV and alignment that aren't known to be sound are left out."}, "run_times": ["structure search with the learned potential PET-MAD and D3 (168 atoms): 160 s on 16 vCPUs (AMD EPYC).", "r²SCAN+rVV10 potentials and edges of a bulk crystal in our DFT code, 2 runs (5 to 6 atoms): 4 to 6 s each on 16 vCPUs (AMD EPYC).", "HSE06 band edges of a bulk crystal in our DFT code, 2 runs (5 to 6 atoms): 9 to 15 s each on 16 vCPUs (AMD EPYC).", "r²SCAN+rVV10 relaxation of a slab in our DFT code, 3 runs (60 to 168 atoms): 58 to 471 s each on 16 vCPUs (AMD EPYC).", "r²SCAN+rVV10 single point of a slab in our DFT code (168 atoms): 370 s on 60 vCPUs (AMD EPYC).", "r²SCAN+rVV10 single point of a slab in our DFT code, 2 runs (60 to 108 atoms): 95 to 246 s each on 16 vCPUs (AMD EPYC).", "HSE06 band edges of WSe₂, at listed points and over the zone, in our DFT code (6 atoms): 14 s on 16 vCPUs (AMD EPYC).", "HSE06 band edges of BaMg₂Bi₂, at listed points and over the zone, in our DFT code (5 atoms): 14 s on 16 vCPUs (Intel Xeon).", "HSE06 band edges of BaMg₂Bi₂ over the zone, without and with spin–orbit coupling, each started from r²SCAN, in our DFT code (5 atoms): 392 s on 16 vCPUs (Intel Xeon)."]}